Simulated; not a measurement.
{"material": "P-62m TaN(10-11) on Fm-3m PbTe(100)", "family": "metals on semiconductors and insulators", "design": {"substrate": "PbTe", "film": "TaN", "fit": 1}, "method": "One abrupt interface between two stoichiometric slabs in vacuum, at 0 K, with the film strained to the substrate. Indices are on the axes of each space group's standard setting. Each crystal was relaxed beforehand in r²SCAN+rVV10 in VASP. The learned potential PET-MAD ranked its faces and endings, and with D3 chose the arrangement, and but for magnetic metals and some other magnets set the film's thinning and inner displacements and each slab's far face, which DFT holds as they are. r²SCAN+rVV10 in our DFT code (PAW, 480 eV, dipole correction) relaxed up to 6 Å on each side of the interface, and the same atoms of each slab alone, for up to three pairs of endings. The values are those of the pair with the highest work of separation less the cost of its two cuts, which is the potential's less what the bare slabs gain in DFT. Band edges are those of the unstrained bulk crystals in HSE06, plus any spin–orbit shift, lined up by the atoms' potentials in each slab's middle, and followed to the interface along any field there. The spin–orbit shifts of PbTe are HSE06's own, on that build. They're how far the whole zone's edges move, against the mean potential, when the coupling is turned on.", "check_against_measurements": {"summary": "The barriers were compared with published measurements on 249 pairs, whatever face was measured and with a pair's two barriers related by its measured gap, and were 0.45 eV off for electrons and 0.53 for holes (root mean square), with the largest misses on wide gaps. Their differences between two substrates under one metal beat predicting none, though for electrons only narrowly without the gaps of over 5 eV, but those between two metals on one substrate didn't: they were 0.44 eV off against 0.38, though 70% of those measured at 0.2 eV or more had the right sign. The works were compared with those of 62 pairs, mostly from liquid drops on ceramics or glass and then raised by 28% (the median by which the solid metals' calculated surface energies exceed their liquids' measured surface tensions), and were 0.76 J/m² too high on average, most of all on nitrides, SiC and diamond, and their differences were worse than predicting none (1.04 against 0.54 J/m²). The dipole is unchecked. Where two metals' barriers were calculated to differ by 0.65 eV or more, the measured difference was typically a third of that, so a ranking of metals is the calculation's, and may not hold in real contacts. The 25 electron barriers that were calculated at 0.6 eV or less, with 1.5 eV or more for holes, were 0.5 eV too low on average. About a fifth of the library was added after this comparison: most of its magnets, ordered alloys and semimetals, every crystal of over 24 atoms, and those with Pr, Nd or a noble gas. Eleven electron barriers with those metals, seven of them Cr's, were then 0.77 eV off, or 0.43 without Cr on BN, which was 2.2 eV too low. Three more were stopped unfinished.", "properties": {"electron barrier": {"bar": "missed, with an error in a change of substrate of 0.63 eV, against a bar of 0.40 and 1.31 for predicting no change", "least_change_taken_as_resolved": "0.65 eV"}, "hole barrier": {"bar": "missed, with an error in a change of substrate of 0.80 eV, against a bar of 0.40 and 1.71 for predicting no change", "least_change_taken_as_resolved": "0.8 eV"}}, "failed": {"a barrier's change between two metals on one substrate": "an error of 0.44 eV, against a bar of 0.40 and 0.38 for predicting no change", "work of separation": "an error in a change of 1.04 J/m², against a bar of 0.45 and 0.54 for predicting no change"}}, "known_limit": "Against measurements of liquid metals on crystals with a gap, this method's works of separation did worse than predicting no change. They are those of ideal, clean faces, and can be many times the measured ones, above all on diamond, SiC and nitrides. Our DFT code often warns that a k-mesh, which is shifted off Γ, lacks the crystal's symmetry. For 107 bulk crystals with that warning, the HSE06 gaps were within 0.1 eV of VASP's. Its effect on the slabs is untested.", "warnings": ["Nothing tests how far the two crystals would react in time, or whether this interface could be grown. Other faces, endings or oxygen contents can give very different values."], "caution": "Some of these results are doubtful; see the notes after them.", "substrate": {"formula": "PbTe", "space_group": "Fm-3m", "lattice_lengths_A": [6.508, 6.508, 6.508], "face": "(100)", "cells_in_the_ending": 1, "outer_planes_before_relaxing": "PbTe, PbTe at 3.3 Å", "on_the_relaxed_bare_face": "each element's outermost atom lies at a depth of 0.0 Å for Te and 0.2 Å for Pb", "hse06_gap_eV": 0.2, "r2scan_rvv10_gap_without_spin_orbit_coupling_eV": 1.03, "spin_orbit_coupling_included": true, "bare_ionisation_energy_eV": 4.7, "bare_electron_affinity_eV": 4.5}, "film": {"formula": "TaN", "space_group": "P-62m", "lattice_lengths_A": [5.193, 5.193, 2.905], "face": "(10-11)", "cells_in_the_ending": 1, "outer_planes_before_relaxing": "N, Ta at 0.6 Å, TaN at 1.0 Å, Ta at 1.4 Å", "on_the_relaxed_bare_face": "each element's outermost atom lies at a depth of 0.0 Å for N and 0.6 Å for Ta", "note": "The lattice lengths are the unstrained crystal's, and the bare levels the strained film's.", "bare_work_function_eV": 4.14}, "fit": "4 cells of TaN(10-11) on 5 of PbTe(100), with [10-1-2] along [01-3], in 105.9 Å² and 190 atoms; the film is strained by −0.9% and −3.9% in the plane and +1.7% along its normal", "values": {"electron_barrier_eV": null, "hole_barrier_eV": null, "work_of_separation_J_per_m2": 1.26, "shortest_distance_across_A": 2.48, "interface_dipole_eV": null}, "standard_errors": {"electron_barrier_eV": null, "hole_barrier_eV": null, "interface_dipole_eV": null}, "definitions": {"electron_barrier_eV": "The substrate's conduction edge less the Fermi level.", "hole_barrier_eV": "The Fermi level less the substrate's valence edge.", "work_of_separation_J_per_m2": "The energy to part the interface into two relaxed slabs, with the film still strained.", "shortest_distance_across_A": "The shortest distance between an atom of the substrate and one of the film.", "interface_dipole_eV": "How far joining raises the film's levels against the substrate's, from where a common vacuum level puts them.", "standard_errors": "Rough allowances for tied endings, a field in a slab, charge in r²SCAN's bands or a semimetal's gap on the k-mesh. They aren't statistical, and leave out the method's own error."}, "search": ["the learned potential PET-MAD, with D3's dispersion, relaxed 32 placings, and has a work of separation of 1.24 J/m² for this one", "PbTe ends, before relaxing and in one cell of its face, in PbTe, PbTe at 3.3 Å", "TaN ends, before relaxing and in one cell of its face, in N, Ta at 0.6 Å, TaN at 1.0 Å, Ta at 1.4 Å"], "other_endings": [], "bonding": "shortest distance across 2.48 Å (N–Pb, the film's atom first); contacts within 1.17 times their covalent radii and 0.7 Å of both atoms' shortest: N–Pb 0.9 per nm² at 2.48 Å, Ta–Te 7.6 per nm² at 2.83–3.57 Å, Ta–Pb 6.6 per nm² at 3.16–3.48 Å", "structure": {"cell_A": [[4.602, 9.203, 0.0], [-9.203, 4.602, 0.0], [0.0, 0.0, 48.0]], "symbols": "Pb Te Pb Te Pb Te Pb Te Pb Te Pb Te Pb Te Pb Te Pb Te Pb Te Pb Te Pb Te Pb Te Pb Te Pb Te Pb Te Pb Te Pb Te Pb Te Pb Te Pb Te Pb Te Pb Te Pb Te Pb Te Pb Te Pb Te Pb Te Pb Te Pb Te Pb Te Pb Te Pb Te Pb Te Pb Te N Ta Ta N Ta N N Ta Ta N Ta N N Ta Ta N Ta N N Ta Ta N Ta N N Ta Ta N Ta N N Ta Ta N Ta N N Ta Ta N Ta N N Ta Ta N Ta N N Ta Ta N Ta N N Ta Ta N Ta N N Ta Ta N Ta N N Ta Ta N Ta N N Ta Ta N Ta N N Ta Ta N Ta N N Ta Ta N Ta N N Ta Ta N Ta N N Ta Ta N Ta N N Ta Ta N Ta N N Ta Ta N Ta N N Ta Ta N Ta N", "substrate_atoms": 70, "positions_from_the_learned_potential_A": [[-4.61, 4.61, 7.4], [-2.31, 6.9, 7.25], [-2.3, 6.9, 10.37], [-4.6, 4.6, 10.47], [-4.6, 4.6, 13.77], [-2.3, 6.9, 13.77], [-2.3, 6.9, 17.02], [-4.6, 4.6, 17.02], [-4.6, 4.6, 20.27], [-2.3, 6.9, 20.27], [-2.34, 6.95, 23.41], [-4.57, 4.58, 23.39], [-4.9, 4.79, 26.62], [-2.4, 6.61, 26.71], [-4.61, 9.21, 7.4], [-2.31, 11.51, 7.25], [-2.3, 11.5, 10.37], [-4.6, 9.2, 10.47], [-4.6, 9.2, 13.77], [-2.3, 11.5, 13.77], [-2.3, 11.5, 17.02], [-4.6, 9.2, 17.02], [-4.6, 9.2, 20.27], [-2.3, 11.5, 20.27], [-2.36, 11.56, 23.43], [-4.59, 9.21, 23.44], [-4.04, 9.26, 27.24], [-2.65, 12.06, 26.83], [-0.01, 0.01, 7.4], [-6.91, 6.9, 7.25], [-6.9, 6.9, 10.37], [-4.6, 13.8, 10.47], [0.0, 0.0, 13.77], [-6.9, 6.9, 13.77], [-6.9, 6.9, 17.02], [0.0, 0.0, 17.02], [0.0, 0.0, 20.27], [-6.9, 6.9, 20.27], [-6.93, 6.97, 23.43], [4.6, 9.2, 23.42], [0.03, 0.6, 27.32], [-6.55, 7.62, 27.13], [-0.01, 4.61, 7.4], [2.3, 6.9, 7.25], [2.3, 6.9, 10.37], [-0.0, 4.6, 10.47], [0.0, 4.6, 13.77], [2.3, 6.9, 13.77], [2.3, 6.9, 17.02], [0.0, 4.6, 17.02], [0.0, 4.6, 20.27], [2.3, 6.9, 20.27], [2.31, 6.91, 23.57], [0.0, 4.6, 23.43], [-0.06, 4.58, 26.98], [1.91, 6.98, 26.86], [-0.01, 9.21, 7.4], [-2.31, 2.3, 7.25], [-2.3, 2.3, 10.37], [-0.0, 9.2, 10.47], [0.0, 9.2, 13.77], [-2.3, 2.3, 13.77], [-2.3, 2.3, 17.02], [0.0, 9.2, 17.02], [0.0, 9.2, 20.27], [-2.3, 2.3, 20.27], [-2.27, 2.29, 23.53], [0.01, 9.2, 23.42], [-0.31, 9.02, 26.66], [-3.12, 2.29, 26.93], [2.47, 9.09, 40.75], [-2.25, 1.75, 40.13], [-3.65, 4.79, 39.85], [-5.48, 5.58, 39.94], [-0.51, 11.02, 39.46], [-3.4, 3.03, 38.85], [-1.45, 1.14, 38.33], [-1.57, 3.17, 37.76], [1.59, 9.52, 37.38], [-0.2, 10.44, 37.37], [-4.41, 3.24, 36.96], [-2.71, 4.36, 36.38], [-5.37, 4.79, 35.86], [-0.89, 10.27, 35.29], [-2.32, 1.68, 34.88], [-4.11, 2.57, 34.88], [-3.73, 4.59, 34.46], [2.57, 9.16, 33.91], [-4.7, 6.14, 33.37], [-4.81, 2.42, 32.8], [-1.64, 3.04, 32.42], [-3.44, 3.94, 32.4], [1.56, 9.41, 31.99], [-1.35, 1.31, 31.47], [0.58, 10.96, 30.89], [-4.12, 3.84, 30.32], [-5.63, 6.68, 29.81], [1.86, 8.77, 29.92], [-2.36, 1.57, 29.57], [-5.34, 4.88, 29.0], [-6.74, 7.94, 40.75], [2.35, 5.2, 40.13], [0.96, 8.24, 39.85], [-0.87, 9.03, 39.94], [-0.51, 5.26, 39.46], [1.21, 6.48, 38.85], [-6.05, 9.2, 38.33], [3.03, 6.62, 37.76], [1.59, 3.77, 37.38], [-0.2, 4.69, 37.37], [0.19, 6.69, 36.96], [1.89, 7.81, 36.38], [-0.77, 8.24, 35.86], [-0.89, 4.52, 35.29], [2.29, 5.14, 34.88], [0.5, 6.03, 34.88], [0.87, 8.04, 34.47], [-6.63, 8.01, 33.92], [-0.08, 9.6, 33.38], [-0.21, 5.88, 32.8], [2.96, 6.5, 32.4], [1.16, 7.39, 32.39], [1.56, 3.66, 32.01], [-5.97, 9.38, 31.42], [0.57, 5.21, 30.88], [0.49, 7.3, 30.3], [-1.02, 10.1, 29.99], [-7.37, 7.6, 30.04], [2.21, 4.97, 29.47], [-0.74, 8.41, 29.05], [-2.13, 11.39, 40.75], [-6.85, 4.05, 40.13], [0.96, 2.49, 39.85], [-0.87, 3.28, 39.94], [4.1, 8.71, 39.46], [-8.0, 5.33, 38.85], [-6.05, 3.45, 38.33], [-6.17, 5.47, 37.76], [-3.02, 11.82, 37.38], [-4.8, 12.74, 37.37], [0.19, 0.94, 36.96], [-7.32, 6.66, 36.38], [-0.77, 2.49, 35.86], [3.71, 7.97, 35.29], [-6.92, 3.99, 34.88], [-8.71, 4.88, 34.88], [0.87, 2.29, 34.47], [-2.03, 11.46, 33.91], [-0.09, 3.86, 33.39], [-0.21, 0.11, 32.82], [-6.25, 5.33, 32.4], [-8.03, 6.24, 32.42], [-3.05, 11.7, 32.0], [-5.97, 3.61, 31.42], [-4.07, 13.21, 30.89], [0.49, 1.5, 30.35], [-0.98, 4.34, 29.93], [-2.76, 11.03, 29.98], [-7.0, 3.81, 29.53], [-0.7, 2.61, 29.06], [-2.13, 5.64, 40.75], [-2.25, 7.5, 40.13], [-3.65, 10.54, 39.85], [-5.48, 11.33, 39.94], [-5.11, 7.56, 39.46], [-3.4, 8.78, 38.85], [-1.45, 6.9, 38.33], [-1.57, 8.92, 37.76], [-3.02, 6.07, 37.38], [-4.8, 6.99, 37.37], [-4.41, 8.99, 36.96], [-2.71, 10.11, 36.38], [-5.37, 10.55, 35.86], [-5.49, 6.82, 35.29], [-2.32, 7.44, 34.88], [-4.11, 8.33, 34.88], [-3.73, 10.34, 34.47], [-2.03, 5.72, 33.9], [-4.7, 11.9, 33.38], [-4.82, 8.17, 32.8], [-1.64, 8.8, 32.4], [-3.44, 9.68, 32.42], [-3.05, 5.95, 31.97], [-1.36, 7.07, 31.41], [-4.07, 7.46, 30.87], [-4.13, 9.55, 30.34], [3.6, 7.8, 29.82], [-2.73, 5.28, 29.9], [-2.38, 7.3, 29.51], [-5.3, 10.62, 29.03]], "relaxed_positions_A": [[-4.61, 4.61, 7.4], [-2.31, 6.9, 7.25], [-2.3, 6.9, 10.37], [-4.6, 4.6, 10.47], [-4.6, 4.6, 13.77], [-2.3, 6.9, 13.77], [-2.3, 6.9, 17.02], [-4.6, 4.6, 17.02], [-4.6, 4.6, 20.27], [-2.3, 6.9, 20.27], [-2.32, 6.94, 23.39], [-4.61, 4.61, 23.42], [-4.84, 4.69, 26.63], [-2.44, 6.62, 26.76], [-4.61, 9.21, 7.4], [-2.31, 11.51, 7.25], [-2.3, 11.5, 10.37], [-4.6, 9.2, 10.47], [-4.6, 9.2, 13.77], [-2.3, 11.5, 13.77], [-2.3, 11.5, 17.02], [-4.6, 9.2, 17.02], [-4.6, 9.2, 20.27], [-2.3, 11.5, 20.27], [-2.36, 11.58, 23.42], [-4.59, 9.23, 23.49], [-4.14, 9.23, 27.24], [-2.6, 11.99, 26.87], [-0.01, 0.01, 7.4], [-6.91, 6.9, 7.25], [-6.9, 6.9, 10.37], [-4.6, 13.8, 10.47], [0.0, 0.0, 13.77], [-6.9, 6.9, 13.77], [-6.9, 6.9, 17.02], [0.0, 0.0, 17.02], [0.0, 0.0, 20.27], [-6.9, 6.9, 20.27], [-6.9, 6.99, 23.45], [4.59, 9.23, 23.47], [0.08, 0.53, 27.33], [-6.64, 7.5, 27.08], [-0.01, 4.61, 7.4], [2.3, 6.9, 7.25], [2.3, 6.9, 10.37], [-0.0, 4.6, 10.47], [0.0, 4.6, 13.77], [2.3, 6.9, 13.77], [2.3, 6.9, 17.02], [0.0, 4.6, 17.02], [0.0, 4.6, 20.27], [2.3, 6.9, 20.27], [2.33, 6.91, 23.53], [-0.01, 4.62, 23.47], [-0.09, 4.56, 26.98], [1.87, 6.99, 27.06], [-0.01, 9.21, 7.4], [-2.31, 2.3, 7.25], [-2.3, 2.3, 10.37], [-0.0, 9.2, 10.47], [0.0, 9.2, 13.77], [-2.3, 2.3, 13.77], [-2.3, 2.3, 17.02], [0.0, 9.2, 17.02], [0.0, 9.2, 20.27], [-2.3, 2.3, 20.27], [-2.25, 2.3, 23.45], [-0.01, 9.21, 23.45], [-0.34, 9.03, 26.62], [-2.96, 2.2, 26.89], [2.48, 9.06, 40.79], [-2.23, 1.72, 40.18], [-3.63, 4.76, 39.89], [-5.46, 5.55, 39.98], [-0.49, 10.98, 39.51], [-3.38, 3.0, 38.9], [-1.43, 1.11, 38.37], [-1.55, 3.14, 37.81], [1.6, 9.49, 37.42], [-0.18, 10.41, 37.42], [-4.39, 3.21, 37.0], [-2.7, 4.32, 36.43], [-5.35, 4.76, 35.9], [-0.88, 10.24, 35.34], [-2.3, 1.65, 34.93], [-4.09, 2.54, 34.93], [-3.72, 4.56, 34.51], [2.59, 9.12, 33.95], [-4.67, 6.12, 33.42], [-4.79, 2.4, 32.85], [-1.62, 3.0, 32.47], [-3.42, 3.91, 32.46], [1.57, 9.38, 32.04], [-1.33, 1.28, 31.5], [0.61, 10.94, 30.96], [-4.09, 3.82, 30.36], [-5.62, 6.65, 29.9], [1.88, 8.77, 30.01], [-2.33, 1.57, 29.58], [-5.31, 4.84, 29.06], [-6.72, 7.91, 40.79], [2.37, 5.17, 40.18], [0.97, 8.21, 39.89], [-0.86, 9.0, 39.98], [-0.49, 5.23, 39.51], [1.22, 6.45, 38.9], [-6.04, 9.17, 38.37], [3.05, 6.59, 37.81], [1.6, 3.73, 37.42], [-0.18, 4.66, 37.42], [0.21, 6.66, 37.0], [1.9, 7.78, 36.43], [-0.75, 8.21, 35.9], [-0.88, 4.49, 35.34], [2.3, 5.1, 34.93], [0.51, 5.99, 34.93], [0.89, 8.01, 34.51], [-6.62, 7.97, 33.95], [-0.07, 9.58, 33.44], [-0.19, 5.85, 32.84], [2.97, 6.45, 32.44], [1.18, 7.37, 32.44], [1.56, 3.63, 32.05], [-5.95, 9.33, 31.47], [0.62, 5.2, 30.94], [0.51, 7.28, 30.34], [-1.0, 10.09, 30.06], [-7.37, 7.58, 30.09], [2.26, 4.93, 29.51], [-0.74, 8.39, 29.12], [-2.12, 11.36, 40.79], [-6.83, 4.02, 40.18], [0.97, 2.45, 39.89], [-0.86, 3.25, 39.98], [4.11, 8.68, 39.51], [-7.98, 5.3, 38.9], [-6.04, 3.41, 38.37], [-6.15, 5.44, 37.81], [-3.0, 11.79, 37.42], [-4.78, 12.71, 37.42], [0.21, 0.9, 37.0], [-7.3, 6.62, 36.43], [-0.75, 2.46, 35.9], [3.72, 7.94, 35.34], [-6.9, 3.95, 34.93], [-8.69, 4.84, 34.93], [0.89, 2.26, 34.52], [-2.02, 11.42, 33.95], [-0.07, 3.83, 33.44], [-0.19, 0.09, 32.85], [-6.22, 5.3, 32.44], [-8.02, 6.2, 32.46], [-3.04, 11.67, 32.05], [-5.94, 3.57, 31.46], [-4.03, 13.19, 30.94], [0.49, 1.47, 30.38], [-0.94, 4.31, 30.03], [-2.75, 11.01, 30.06], [-6.95, 3.79, 29.56], [-0.68, 2.58, 29.13], [-2.12, 5.61, 40.79], [-2.23, 7.47, 40.18], [-3.63, 10.51, 39.89], [-5.46, 11.3, 39.98], [-5.09, 7.53, 39.51], [-3.38, 8.75, 38.9], [-1.43, 6.87, 38.37], [-1.55, 8.89, 37.81], [-3.0, 6.03, 37.42], [-4.78, 6.96, 37.42], [-4.39, 8.96, 37.0], [-2.7, 10.08, 36.43], [-5.35, 10.51, 35.9], [-5.48, 6.79, 35.34], [-2.3, 7.41, 34.93], [-4.09, 8.3, 34.93], [-3.72, 10.31, 34.51], [-2.01, 5.68, 33.94], [-4.68, 11.87, 33.43], [-4.8, 8.13, 32.84], [-1.62, 8.75, 32.46], [-3.43, 9.65, 32.47], [-3.02, 5.92, 32.02], [-1.33, 7.04, 31.45], [-4.04, 7.43, 30.93], [-4.12, 9.51, 30.38], [3.62, 7.76, 29.93], [-2.69, 5.26, 30.0], [-2.35, 7.3, 29.54], [-5.27, 10.58, 29.1]], "largest_force_eV_per_A": 0.03}, "notes_on_the_results": {"warnings": ["Spin–orbit coupling may close or invert PbTe's gap, so its edges may be out by a few tenths of an eV.", "The comparison with measurements had no search of the whole zone, and took every spin–orbit shift from r²SCAN, so it doesn't test how the edges of PbTe are found here."], "why_null": "Values of electron_barrier_eV, hole_barrier_eV and interface_dipole_eV that aren't known to be sound are left out."}, "run_times": ["structure search with the learned potential PET-MAD and D3 (190 atoms): 267 s on 16 vCPUs (AMD EPYC).", "r²SCAN+rVV10 potentials and edges of a bulk crystal in our DFT code (2 atoms): 8 s on 16 vCPUs (Intel Xeon).", "HSE06 band edges of a bulk crystal in our DFT code (2 atoms): 7 s on 16 vCPUs (AMD EPYC).", "r²SCAN+rVV10 relaxation of a slab in our DFT code, 3 runs (70 to 190 atoms): 26 to 1,157 s each on 16 vCPUs (AMD EPYC).", "r²SCAN+rVV10 single point of a slab in our DFT code (190 atoms): 523 s on 60 vCPUs (Intel Xeon).", "r²SCAN+rVV10 single point of a slab in our DFT code, 2 runs (70 to 120 atoms): 62 to 175 s each on 16 vCPUs (AMD EPYC, Intel Xeon).", "HSE06 band edges of PbTe, at listed points and over the zone, in our DFT code (2 atoms): 8 s on 16 vCPUs (AMD EPYC).", "HSE06 band edges of PbTe over the zone, without and with spin–orbit coupling, each started from r²SCAN, in our DFT code (2 atoms): 23 s on 16 vCPUs (Intel Xeon)."]}